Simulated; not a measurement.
{"series": "Local modes of B_Si–B_Si(0) across hosts", "what_changes": "the host", "about": "These values are gathered from the members' own records, and the series may have further members that aren't given here. A pair of members is compared in the methods that have both. The methods disagree on it if two put it in opposite orders, each by more than any stated margin, and it's otherwise too close to tell if one is within that margin. Signs are counted likewise. A percentage is null where the mean size is within the margin. Agreement between methods doesn't show that they're right.", "quantities": [{"quantity": "the harmonic wavenumber of the highest local vibrational mode of the defect's light atoms and their neighbours, in cm⁻¹", "methods_and_checks": ["Plane-wave PAW DFT in VASP, by finite displacements, in cells of 64 to 224 sites. Each method relaxes the defect itself, on one fixed lattice. A mode counts as local only outside the host's phonon bands, so a defect with none may still vibrate faster than one whose mode lies in a gap between them. Another method's value is for the mode that is highest in r²SCAN, though it may not be that method's own highest. It's r²SCAN's value times their ratio, which may be from a smaller cell or fewer k-points. A small v is a vacancy. For modes of heavier atoms, r²SCAN passed a check against 45 measured lines in semiconductors, with none in an oxide. It found no mode for one. Its harmonic values of the rest were 2.0% off on average and 9% at worst, and its changes between defects in one host were 8% off, with the right sign in 269 of the 270 that were over 3%. HSE06 was about 2% off, and PBEsol and RPBE 3 to 4% too low."], "members": [{"member": "3C-SiC", "note": "In r²SCAN it lies 1% above the host's phonon bands, but so near them that the longest longitudinal optical waves, which the cell lacks, may reach it. The light atom with the largest share is B (44%), which is nearest to C at 1.60 Å and C at 1.71 Å.", "r²SCAN": 975.0, "HSE06": 1021.0, "PBEsol": 961.0, "RPBE": 962.0}, {"member": "4H-SiC", "note": "In r²SCAN it lies 1% above the host's phonon bands, but so near them that the longest longitudinal optical waves, which the cell lacks, may reach it. The light atom with the largest share is B (42%), which is nearest to C at 1.60 Å and C at 1.71 Å.", "r²SCAN": 970.0, "HSE06": 1010.0, "PBEsol": 952.0, "RPBE": 954.0}], "agreement": {"margin": 10.0, "all methods": {"on_each_member's_sign": {"agree": 2, "disagree": 0}, "on_each_pair's_order": {"agree": 0, "disagree": 0, "too_close_to_tell": 1}}, "HSE06 against r²SCAN": {"on_each_member's_sign": {"agree": 2, "disagree": 0}, "on_each_pair's_order": {"agree": 0, "disagree": 0, "too_close_to_tell": 1}, "mean_difference": 43.0, "mean_absolute_difference_as_percent_of_the_mean_size": 4.4, "mean_absolute_difference_in_changes_between_members_as_percent_of_their_mean_size": null}, "PBEsol against r²SCAN": {"on_each_member's_sign": {"agree": 2, "disagree": 0}, "on_each_pair's_order": {"agree": 0, "disagree": 0, "too_close_to_tell": 1}, "mean_difference": -16.0, "mean_absolute_difference_as_percent_of_the_mean_size": 1.6, "mean_absolute_difference_in_changes_between_members_as_percent_of_their_mean_size": null}, "RPBE against r²SCAN": {"on_each_member's_sign": {"agree": 2, "disagree": 0}, "on_each_pair's_order": {"agree": 0, "disagree": 0, "too_close_to_tell": 1}, "mean_difference": -14.5, "mean_absolute_difference_as_percent_of_the_mean_size": 1.5, "mean_absolute_difference_in_changes_between_members_as_percent_of_their_mean_size": null}}}]}